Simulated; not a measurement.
{"property": "segregation of a dopant, solute or vacancy to a planar fault", "host": "TiSi2", "host_structure": "C54", "fault": "stacking fault on (0 0 1), with a shift of 1/4[1 1 0]", "guest": "Ru on a site of Ti", "series": ["Guests on sites of Ti at the stacking fault on (0 0 1), with a shift of 1/4[1 1 0] in C54 TiSi2"], "definition": "A segregation energy is that of the cell with the guest at a site, less that with it at the reference, 11.8 Å from the fault's middle. A negative one means that the fault binds the guest.", "method": "r²SCAN, with plane waves and PAW, in a fixed periodic cell of 108 sites, in which the faults lie 26 Å apart and the guest 8.2 Å from its images. The learned potential PET-MAD, which knows no charge, relaxed 15 starts, with the guest or its neighbours pushed off each site. r²SCAN relaxed every atom, from each ideal site, keeping each start's symmetry. The plane waves faded out smoothly about a cutoff of 450 eV, with Gaussian smearing of 0.2 eV, and energies are taken to zero width. It was relaxed on 3×3×1 k-points, and its energy is on 9×9×2. The DFT code's search for lower electronic states ran on each final structure, on the coarser mesh, and included magnetic ones. PBEsol and RPBE repeated the main sites as single points on r²SCAN's structures, at 360 and 360 eV. The structures were scaled by 0.996 for PBEsol and 1.011 for RPBE, which brings the pure host to that functional's own volume. There is no spin–orbit coupling, and no vibration or temperature. Neighbours are listed out to 3.07 Å, or to 1.22 times the nearest one's distance if that is more.", "known_errors": "These segregation energies haven't been checked against measurements. Wider or longer cells, or denser k-meshes, moved the energies of ten substitutional solutes in nonmagnetic elemental metals by 0.005 eV (5%) on average, and at most by 0.02. Larger cells weren't tried in compounds. A search with three times the starts and no symmetry changed one of 13 cases drawn at random, none of them an interstitial, by over 0.01 eV. That was Ni in TiN, by 0.06, which can leave its site in several directions. A metal's expansion is an estimate, corrected by the finer mesh's stress and a guessed stiffness, and can differ by 0.05 Å from its relaxed structure's.", "segregation_energy_on_the_site_nearest_the_fault's_middle_eV": {"r2SCAN": -0.146, "PBEsol": -0.15, "RPBE": -0.13}, "agreement": "The methods agree on the sign. They span 0.02, or 14% of their mean size.", "sites": [{"height_ang": 1.09, "segregation_energy_eV": {"r2SCAN": -0.146, "PBEsol": -0.15, "RPBE": -0.13}, "r2SCAN": {"without_the_guest": {"neighbours_ang": "2 Si at 2.551, 2 Si at 2.574, 2 Si at 2.710, 2 Si at 2.740, 2 Si at 2.804", "bader_charge_e": 1.25}, "neighbours_ang": "2 Si at 2.532, 2 Si at 2.548, 1 Si at 2.737, 1 Si at 2.743, 2 Si at 2.762, 1 Si at 2.802, 1 Si at 2.813", "move_off_the_site_ang": 0.01, "bader_charge_e": -0.66, "segregation_on_the_coarser_mesh_eV": -0.196}}, {"height_ang": 3.2, "segregation_energy_eV": {"r2SCAN": -0.072, "PBEsol": -0.075, "RPBE": -0.065}, "r2SCAN": {"without_the_guest": {"neighbours_ang": "2 Si at 2.562, 2 Si at 2.569, 2 Si at 2.720, 2 Si at 2.759, 2 Si at 2.775", "bader_charge_e": 1.25}, "neighbours_ang": "2 Si at 2.529, 2 Si at 2.556, 2 Si at 2.746, 2 Si at 2.764, 1 Si at 2.786, 1 Si at 2.791", "move_off_the_site_ang": 0.01, "bader_charge_e": -0.66, "segregation_on_the_coarser_mesh_eV": -0.114}}, {"height_ang": 5.37, "segregation_energy_eV": {"r2SCAN": -0.135}, "r2SCAN": {"without_the_guest": {"neighbours_ang": "2 Si at 2.537, 2 Si at 2.558, 2 Si at 2.727, 2 Si at 2.740, 2 Si at 2.786", "bader_charge_e": 1.25}, "neighbours_ang": "2 Si at 2.516, 2 Si at 2.544, 4 Si at 2.756, 2 Si at 2.782", "move_off_the_site_ang": 0.0, "bader_charge_e": -0.68, "segregation_on_the_coarser_mesh_eV": -0.166}}, {"height_ang": 9.62, "segregation_energy_eV": {"r2SCAN": 0.0}, "r2SCAN": {"without_the_guest": {"neighbours_ang": "4 Si at 2.545, 4 Si at 2.739, 2 Si at 2.775", "bader_charge_e": 1.25}, "neighbours_ang": "2 Si at 2.524, 2 Si at 2.530, 4 Si at 2.763, 2 Si at 2.773", "move_off_the_site_ang": 0.01, "bader_charge_e": -0.67, "segregation_on_the_coarser_mesh_eV": 0.0}}, {"height_ang": 11.75, "role": "the reference", "stands_at_eV": 0.0, "r2SCAN": {"without_the_guest": {"neighbours_ang": "4 Si at 2.546, 4 Si at 2.738, 2 Si at 2.777", "bader_charge_e": 1.25}, "neighbours_ang": "4 Si at 2.528, 4 Si at 2.763, 2 Si at 2.773", "move_off_the_site_ang": 0.0, "bader_charge_e": -0.67}}], "relaxation_volume_at_the_reference_from_the_cell's_pressure_r2SCAN_ang3": -5.6, "clean_fault_r2SCAN": {"energy_mJ_per_m2": 186, "expansion_along_the_normal_ang": 0.08, "volume_for_each_site_ang3": 14.01}, "perfect_crystal_r2SCAN": {"space_group": "Fddd (70)", "unstrained_cell_to_which_the_indices_refer": {"a_ang": 8.228, "b_ang": 4.778, "c_ang": 8.523, "alpha": 90.0, "beta": 90.0, "gamma": 90.0}, "bulk_modulus_at_fixed_shape_and_sites_GPa": 151}, "structures_r2SCAN": {"about": "The atoms are those nearest the guest, in Å from it, with z along the fault's normal.", "cell_ang": [[7.115, 4.132, 0.0], [-7.157, 4.132, 0.0], [-1.179, -2.066, 25.653]], "at_a_height_of_1.09_ang": ["Ru 0.000 0.000 0.000", "Si 1.258 -0.670 2.092", "Si -1.259 0.663 2.094", "Si 1.155 0.758 -2.140", "Si -1.148 -0.774 -2.141", "Si -2.377 1.356 -0.042", "Si 2.378 -1.365 -0.044", "Si 2.407 1.351 -0.006", "Si -2.407 -1.358 -0.008", "Si -0.032 2.802 -0.017", "Si 0.034 -2.813 -0.015", "Ti 1.197 2.074 2.126", "Ti -1.199 -2.084 2.124", "Ti -1.197 2.075 -2.196", "Ti 1.206 -2.095 -2.193", "Si 3.505 0.665 2.131", "Si -3.505 -0.670 2.131", "Si 1.189 3.359 -2.169", "Si 1.171 -3.435 2.128", "Si -3.586 0.696 -2.178", "Si 3.595 -0.713 -2.176", "Si 1.142 0.672 4.264", "Si -1.139 -0.682 4.263", "Si 0.037 1.376 -4.318", "Si -0.027 -1.394 -4.316", "Ti 3.577 -2.072 2.085", "Ti 3.562 2.055 -2.169"], "at_the_reference": ["Ru 0.000 0.000 0.000", "Si -0.052 -1.412 2.094", "Si 0.053 1.413 2.094", "Si 1.256 -0.653 -2.097", "Si -1.254 0.658 -2.096", "Si 2.380 -1.399 0.026", "Si 0.038 -2.761 -0.024", "Si -2.381 1.401 0.026", "Si -0.038 2.765 -0.024", "Si -2.399 -1.390 0.001", "Si 2.400 1.394 0.001", "Ti -1.195 -2.074 -2.137", "Ti -2.396 -0.008 2.139", "Ti 2.398 0.011 2.139", "Ti 1.198 2.081 -2.135", "Si -2.313 -2.721 2.133", "Si -3.508 -0.660 -2.135", "Si 3.509 0.665 -2.136", "Si 2.405 -2.745 2.136", "Si -1.194 3.450 -2.139", "Si 1.148 0.682 -4.257", "Si -1.148 -0.673 -4.257", "Si 1.157 0.664 4.258", "Si -1.157 -0.664 4.260", "Ti -3.577 2.070 -2.093", "Ti 0.022 -4.131 2.098"]}, "run_times": ["r²SCAN relaxation of the perfect crystal, in the DFT code (6 atoms): 77 s on 8 vCPUs (AMD EPYC).", "a search of a boundary's structures on the learned potential PET-MAD (36 atoms): 45 s on 16 vCPUs (AMD EPYC).", "r²SCAN relaxation of a fault, with single points of it and of the perfect crystal, in the DFT code (36 atoms): 435 s on 16 vCPUs (AMD EPYC).", "a search of a guest's sites and forms on the learned potential PET-MAD (108 atoms): 33 s on 16 vCPUs (AMD EPYC).", "r²SCAN runs of the wide cell without a guest, in the DFT code, 2 runs (108 atoms): 172 to 273 s each on 16 vCPUs (AMD EPYC).", "r²SCAN relaxation and single point of a guest at one site, in the DFT code, 5 runs (108 atoms): 436 to 1,373 s each on 16 vCPUs (AMD EPYC, Intel Xeon).", "PBEsol search for the perfect crystal's volume, in the DFT code (6 atoms): 32 s on 8 vCPUs (AMD EPYC).", "PBEsol single points on r²SCAN's structures, in the DFT code, 3 runs (108 atoms): 391 to 628 s each on 16 vCPUs (Intel Xeon, Intel Xeon 6975P-C, Intel Xeon Platinum 8488C).", "RPBE search for the perfect crystal's volume, in the DFT code (6 atoms): 28 s on 8 vCPUs (AMD EPYC).", "RPBE single points on r²SCAN's structures, in the DFT code, 3 runs (108 atoms): 217 to 562 s each on 16 vCPUs (AMD EPYC, Intel Xeon)."]}